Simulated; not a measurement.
{"formula": "AgZnCr4Se8", "space_group": "F-43m", "property": "pair of antisites", "of": {"defect": "Ag and Zn on each other's sites", "charge": 0}, "method": {"name": "r²SCAN supercell, relaxed in a fixed cell", "program": "dft", "known_error": "It wasn't checked against measurement; in our tests larger cells changed it by up to 0.52 eV, and may change it by more where the two atoms aren't neighbours or leave their sites."}, "notes": ["Two nearby atoms of unlike elements, from among Ag, Cr and Zn, were exchanged in a ferromagnetic supercell of 56 atoms that repeats every 10.6 Å, and all atoms were relaxed in the fixed cell.", "The remaining notes are on the crystal's structure and ground state.", "Without a U, r²SCAN can turn an insulating sulfide or selenide with moments into a metal, as r²SCAN did GaV₄S₈ in our tests, though most such metals had no gap in HSE06 either.", "r²SCAN can give a metal moments that are too large, or that the real one lacks, and can choose the wrong order."], "caution": "Some of these results are doubtful; see the notes after them.", "values": {"energy_to_exchange_two_nearby_atoms_eV": -0.2}, "structure": {"cell": {"a": 10.609}, "sites": [["Ag", "4a", 0, 0, 0], ["Zn", "4c", 0.25, 0.25, 0.25], ["Cr", "16e", 0.6259, 0.6259, 0.6259], ["Se", "16e", 0.3844, 0.3844, 0.3844], ["Se", "16e", 0.8618, 0.8618, 0.8618]], "relaxed_in": "r²SCAN", "starting_structure": "a guess, made by putting other elements into another crystal's structure, and relaxing or resizing it with learned potentials"}, "ground_state": {"method": "r²SCAN", "program": "dft", "energy_above_hull_meV_per_atom": 6, "magnetic_order": "ferromagnetic"}, "notes_on_the_results": {"notes": ["The cheapest pair is Ag–Zn (4.59 Å), whose exchange takes −0.20 eV. Since that is below zero, the crystal is lower with some atoms exchanged than in this order.", "The mean distance to the atoms that were nearest to each site goes from 2.54 to 2.44 Å with Zn on Ag's site (4 Se) and from 2.47 to 2.57 Å with Ag on Zn's site (4 Se).", "It changes the crystal's net moment by −0.07 μB.", "A learned potential (PET-OMat) gave DFT its first guess, and found no other low minimum by pushing the atoms around this pair, leaving aside any in which it goes back. Further pairs were relaxed only with that potential, which puts Ag–Cr (4.40 Å) and Cr–Zn (4.40 Å) higher, though it can misrank them.", "The remaining notes are on the crystal's structure and ground state.", "The ground state's Fermi level lies about 0.3 eV below a gap of about 0.8 eV, with 1 hole between them for every 14 atoms."]}, "run_times": {"this_property": ["The learned potential PET-OMat, relaxations of a supercell with an antisite pair (56 atoms, 3 defect positions): 31 s on 16 vCPUs (AMD EPYC).", "r²SCAN relaxation in a fixed cell, 2 runs (56 atoms, 3×3×3 k-mesh, spin-polarised, 4 steps): 92 s to 2.4 min each on 16 vCPUs (Intel Xeon).", "r²SCAN single point, 4 runs (spin-polarised): from 23 s (14 atoms, 8×8×8 k-mesh) to 10 min (56 atoms, 128 k-points) on 16 vCPUs (Intel Xeon), summing to 14 min.", "r²SCAN single point (14 atoms, 108 k-points, spin-polarised): 32 s on 4 vCPUs (Intel Xeon).", "Together these used 5.0 vCPU-hours.", "Its runs, timed or not, include those on the perfect crystal."]}}